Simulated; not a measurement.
{"formula": "Cu3MnCr8Se16", "space_group": "R3m", "property": "magnetic ground state among collinear orders", "method": {"name": "r²SCAN", "program": "dft", "known_error": "On metals of V to Ni other than oxides and halides in our tests, it told rightly whether a magnet has a net moment or is an antiferromagnet in 82 of 96, made strong magnets' net moments 14% too large on average, and gave moments to 13 of 22 that have no magnetic order. Its competing phases and elements may have used any of our builds. Put on one zero, their energies agreed within 0.13 meV per atom in nine of ten, but about one magnetic run in fifty ended in another state."}, "notes": ["The moments are spins alone, and a site's is that within a sphere whose radius is about 0.4 of its atom's shortest bond.", "A label such as Cu1 counts that element's sites, in the structure's order.", "The polarisation is averaged over about 0.1 eV.", "Moments that are too large can reverse the polarisation's sign, as they do in iron.", "In our tests r²SCAN made most magnetic metals' net moments too large, a few by over half. A weak moment can be several times too large, and even a large one may not be real.", "Without a U, r²SCAN can turn an insulating sulfide or selenide with moments into a metal, as r²SCAN did GaV₄S₈ in our tests, though most such metals had no gap in HSE06 either."], "caution": "Some of these results are doubtful; see the notes after them.", "values": {"magnetic_order": "ferromagnetic", "kind_of_order_is_decided_in_this_method": true, "net_moment_μB_per_formula_unit": 26.26, "magnetisation_T": 0.54, "site_moments_μB": {"Cu1": -0.18, "Cu2": -0.19, "Cu3": -0.18, "Mn": 4.07, "Cr1": 2.94, "Cr2": 2.89, "Cr3": 2.9, "Cr4": 2.92, "Se1": -0.16, "Se2": -0.16, "Se3": -0.14, "Se4": -0.16, "Se5": -0.13, "Se6": -0.17, "Se7": -0.16, "Se8": -0.16}, "spin_polarisation_at_fermi_level_percent": 70, "list_of_orders": [{"order": "parallel spins", "energy_meV_per_magnetic_atom": 0}, {"order": "spins opposed in none of the Cr2–Cr3 pairs at 3.65 Å, none of the Cr2–Cr4 pairs at 3.66 Å, all of the Cr1–Cr3 pairs at 3.67 Å and none of the Cr1–Cr4 pairs at 3.79 Å", "energy_meV_per_magnetic_atom": 23}, {"order": "spins opposed in none of the Cr2–Cr3 pairs at 3.65 Å, all of the Cr2–Cr4 pairs at 3.66 Å, none of the Cr1–Cr3 pairs at 3.67 Å and none of the Cr1–Cr4 pairs at 3.79 Å", "energy_meV_per_magnetic_atom": 24}, {"order": "spins opposed in all of the Cr2–Cr3 pairs at 3.65 Å, all of the Cr2–Cr4 pairs at 3.66 Å, none of the Cr1–Cr3 pairs at 3.67 Å and none of the Cr1–Cr4 pairs at 3.79 Å", "energy_meV_per_magnetic_atom": 24}, {"order": "Cr opposed to Mn", "energy_meV_per_magnetic_atom": 35}]}, "structure": {"cell": {"a": 7.382, "c": 36.198}, "sites": [["Cu", "3a", 0, 0, 0], ["Cu", "3a", 0, 0, 0.1251], ["Cu", "3a", 0, 0, 0.5004], ["Mn", "3a", 0, 0, 0.6255], ["Cr", "3a", 0, 0, 0.3142], ["Cr", "3a", 0, 0, 0.8119], ["Cr", "9b", 0.1651, 0.8349, 0.3971], ["Cr", "9b", 0.165, 0.835, 0.8946], ["Se", "3a", 0, 0, 0.1908], ["Se", "3a", 0, 0, 0.4347], ["Se", "3a", 0, 0, 0.6933], ["Se", "3a", 0, 0, 0.9335], ["Se", "9b", 0.1531, 0.8469, 0.2691], ["Se", "9b", 0.1576, 0.8424, 0.7699], ["Se", "9b", 0.1763, 0.8237, 0.0228], ["Se", "9b", 0.1765, 0.8235, 0.5215]], "relaxed_in": "r²SCAN", "starting_structure": "a guess, made by putting other elements into another crystal's structure, and relaxing or resizing it with learned potentials"}, "ground_state": {"method": "r²SCAN", "program": "dft", "energy_above_hull_meV_per_atom": 2}, "notes_on_the_results": {"notes": ["By their coarse meshes of k-points, the list's energies can be several meV off.", "This is the lowest state found from 35 collinear starts. The list's distances and energies, per Mn or Cr atom, are from rougher runs with fewer k-points, on the structure relaxed from parallel spins. With the two compared states relaxed and with the full k-points, the best other state lies 22 meV per Mn or Cr atom higher. The list leaves out further states, from +25 up.", "The ground state's Fermi level lies about 0.6 eV below a gap of about 0.5 eV, with 3 holes between them for every 28 atoms. It isn't a half-metal: the minority spin has a gap of 1.15 eV, but the Fermi level lies 0.12 eV below it."]}}